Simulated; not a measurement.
{"series": "Competing phases: perovskite ATiO₃ with 3 Zr for Ti in 8 formula units, with its cations in a quasi-random order, stress-free", "what_changes": "A", "about": "These values are gathered from the members' own records, and the series may have further members that aren't given here. A pair of members is compared in the methods that have both. The methods disagree on it if two put it in opposite orders, each by more than any stated margin, and it's otherwise too close to tell if one is within that margin. Signs are counted likewise. A percentage is null where the mean size is within the margin. Agreement between methods doesn't show that they're right.", "quantities": [{"quantity": "its energy over the compounds into which it could split, in meV per formula unit", "methods_and_checks": ["DFT in VASP at 0 K, in small ordered cells, from structures that the learned potential PET-MAD proposed. Each functional has its own relaxations, but for HSE06, which is on the r²SCAN+rVV10 structures. For such cells it has no check against measurements. A doped cell is one arrangement in one shape of cell, either of which can decide the sign of a change."], "members": [{"member": "Ba", "note": "As the cell repeats, its added Zr atoms form endless sheets of sites under 4 Å apart.", "r²SCAN+rVV10": 28.9, "PBEsol": 33.1, "LDA": 46.9, "HSE06": 19.5}, {"member": "Ca", "note": "As the cell repeats, its added Zr atoms form endless sheets of sites under 4 Å apart.", "r²SCAN+rVV10": 78.4, "PBEsol": 69.7, "LDA": 78.1, "HSE06": 75.5}, {"member": "Sr", "note": "As the cell repeats, its added Zr atoms form endless sheets of sites under 4 Å apart.", "r²SCAN+rVV10": 79.3, "PBEsol": 72.2, "LDA": 82.3, "HSE06": 77.1}], "agreement": {"margin": 1.5, "all methods": {"on_each_member's_sign": {"agree": 3, "disagree": 0}, "on_each_pair's_order": {"agree": 2, "disagree": 0, "too_close_to_tell": 1}}, "PBEsol against r²SCAN+rVV10": {"on_each_member's_sign": {"agree": 3, "disagree": 0}, "on_each_pair's_order": {"agree": 2, "disagree": 0, "too_close_to_tell": 1}, "mean_difference": -3.87, "mean_absolute_difference_as_percent_of_the_mean_size": 10.7, "mean_absolute_difference_in_changes_between_members_as_percent_of_their_mean_size": 25.6}, "LDA against r²SCAN+rVV10": {"on_each_member's_sign": {"agree": 3, "disagree": 0}, "on_each_pair's_order": {"agree": 2, "disagree": 0, "too_close_to_tell": 1}, "mean_difference": 6.9, "mean_absolute_difference_as_percent_of_the_mean_size": 11.4, "mean_absolute_difference_in_changes_between_members_as_percent_of_their_mean_size": 36.3}, "HSE06 against r²SCAN+rVV10": {"on_each_member's_sign": {"agree": 3, "disagree": 0}, "on_each_pair's_order": {"agree": 2, "disagree": 0, "too_close_to_tell": 1}, "mean_difference": -4.83, "mean_absolute_difference_as_percent_of_the_mean_size": 7.8, "mean_absolute_difference_in_changes_between_members_as_percent_of_their_mean_size": 14.3}}}]}